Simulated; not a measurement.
{"series": "Slip in L1₂ Ir3Ta", "what_changes": "the fault or slip", "about": "These values are gathered from the members' own records, and the series may have further members that aren't given here. A pair of members is compared in the methods that have both. The methods disagree on it if two put it in opposite orders, each by more than any stated margin, and it's otherwise too close to tell if one is within that margin. Signs are counted likewise. A percentage is null where the mean size is within the margin. Agreement between methods doesn't show that they're right.", "quantities": [{"quantity": "the highest energy on the straight path, in mJ/m²", "methods_and_checks": ["r²SCAN relaxed a member in our DFT code, with plane waves and PAW, and any other functional is a single point on that structure, scaled to its own volume but for HSE06 and TASK. The energy of slip hasn't been checked against measurements."], "members": [{"member": "slip by 1/2[1 -1 0] on (1 1 1)", "r2SCAN": 1854.0, "PBEsol": 1861.0, "RPBE": 1654.0, "LDA": 1888.0, "r2SCAN in VASP": 1856.0}, {"member": "slip by 1/2[1 1 0] on (0 0 1)", "r2SCAN": 2041.0, "PBEsol": 2072.0, "RPBE": 1830.0, "LDA": 2081.0}, {"member": "slip by 1/6[1 1 -2] on (1 1 1)", "r2SCAN": 1009.0, "PBEsol": 973.0, "RPBE": 881.0, "LDA": 989.0}], "agreement": {"margin": 5.0, "all methods": {"on_each_member's_sign": {"agree": 3, "disagree": 0}, "on_each_pair's_order": {"agree": 3, "disagree": 0}}, "PBEsol against r2SCAN": {"on_each_member's_sign": {"agree": 3, "disagree": 0}, "on_each_pair's_order": {"agree": 3, "disagree": 0}, "mean_difference": 0.667, "mean_absolute_difference_as_percent_of_the_mean_size": 1.5, "mean_absolute_difference_in_changes_between_members_as_percent_of_their_mean_size": 6.5}, "RPBE against r2SCAN": {"on_each_member's_sign": {"agree": 3, "disagree": 0}, "on_each_pair's_order": {"agree": 3, "disagree": 0}, "mean_difference": -180.0, "mean_absolute_difference_as_percent_of_the_mean_size": 11.0, "mean_absolute_difference_in_changes_between_members_as_percent_of_their_mean_size": 8.0}, "LDA against r2SCAN": {"on_each_member's_sign": {"agree": 3, "disagree": 0}, "on_each_pair's_order": {"agree": 3, "disagree": 0}, "mean_difference": 18.0, "mean_absolute_difference_as_percent_of_the_mean_size": 1.9, "mean_absolute_difference_in_changes_between_members_as_percent_of_their_mean_size": 5.8}}}]}